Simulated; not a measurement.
{"formula": "TiNbMn", "space_group": "Imma", "property": "orbital make-up of the electronic states", "method": {"name": "r²SCAN, with Löwdin's projections of the states", "program": "our DFT code", "known_error": "In our tests on 61 crystals, our DFT code and VASP agreed within 0.05 eV on a centre and 1 point on a share nine times in ten, but another choice of orbitals often changes a share by 10 to 60% of itself, and typically moves a centre by 0.1 eV, or by 0.3 for an early metal's d and 0.7 for a metal's p."}, "notes": ["Our DFT code projects the states on free atoms' orbitals, made orthogonal by Löwdin's method, and our own script averages over energy, so counts and shares are approximate.", "A shell's centre is the mean energy of the middle 80% of its filled states, over all its element's atoms, and its marks are the means around their 10% and 90% points. Its count includes its share of the bonds, so a formally empty shell has one too.", "Energies are from the Fermi level, and states are counted down to −12 eV, or −17 for Ti 3d and Nb 4d. A shell may have gaps between its marks, so its centre is a mean and needn't be a level. Weight in a distant band can pull a mark far out, and the centre too.", "Densities of states are of both spins, and are converged to about 5%, except beside narrow peaks and in dips. Those at the Fermi level are averaged over about 0.1 eV, so beside a steep edge they take in its tail.", "The rest of the states lies in shells that aren't named, such as most elements' outer s, or in no orbital, as between the atoms. Most metals' empty p shells aren't projected on, so their neighbours' counts and shares take in part of that weight.", "The remaining notes are on the crystal's structure and ground state.", "r²SCAN can give a metal moments that are too large, or that the real one lacks, and can choose the wrong order."], "structure": {"cell": {"a": 5.242, "b": 5.272, "c": 7.059}, "sites": [["Ti", "4e", 0, 0.25, 0.6189], ["Nb", "4a", 0, 0, 0], ["Mn", "4c", 0.25, 0.25, 0.25]], "relaxed_in": "r²SCAN", "starting_structure": "a guess, made by putting other elements into a known structure and scaling its cell"}, "values": {"filled_shells": {"Ti 3d": {"electrons_per_atom": 2.8, "centre_eV": -1.26, "lower_mark_eV": -3.1, "upper_mark_eV": -0.3}, "Nb 4d": {"electrons_per_atom": 4.5, "centre_eV": -2.13, "lower_mark_eV": -3.8, "upper_mark_eV": -0.6}, "Mn 3d": {"electrons_per_atom": 5.8, "centre_eV": -2.09, "lower_mark_eV": -3.5, "upper_mark_eV": -0.6}}, "states_at_the_fermi_level_per_eV_per_atom": 0.61, "mean_states_per_eV_per_atom_in_ranges_from_the_fermi_level": {"−1.5 to 0 eV": 1.32, "−0.3 to 0 eV": 0.76, "0 to 0.3 eV": 0.66, "0 to 1.5 eV": 1.11}, "shares_at_the_fermi_level_percent": {"Nb 4d": 31, "Ti 3d": 29, "Mn 3d": 27, "the rest": 13}, "states_at_the_fermi_level_per_eV_per_atom_of_its_element": {"Ti 3d": 0.53, "Nb 4d": 0.57, "Mn 3d": 0.49}}, "ground_state": {"method": "r²SCAN", "program": "our DFT code", "energy_above_hull_meV_per_atom": 141, "magnetic_order": "ferrimagnetic"}, "notes_on_the_results": {"notes": ["Within 1.5 eV of the Fermi level the density of states, per eV and atom and averaged over about 0.1 eV, is highest (1.75) at −0.75 eV. Within 1.5 eV of the Fermi level it is lowest (0.60) at +0.05 eV."]}, "run_times": {"this_property": ["Our DFT code, r²SCAN single point with density of states (6 atoms, 10×10×10 k-mesh, 18×18×18 k-mesh for the density of states, spin-polarised): 30 s on 16 vCPUs (AMD EPYC)."]}}